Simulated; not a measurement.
{"series": "Ideal strengths of hcp Zr", "what_changes": "the load", "about": "These values are gathered from the members' own records, and the series may have further members that aren't given here. A pair of members is compared in the methods that have both. The methods disagree on it if two put it in opposite orders, each by more than any stated margin, and it's otherwise too close to tell if one is within that margin. Signs are counted likewise. A percentage is null where the mean size is within the margin. Agreement between methods doesn't show that they're right.", "quantities": [{"quantity": "the peak stress, in GPa", "methods_and_checks": [{"for": ["tension along [0 0 0 1]", "tension along [1 0 -1 0]", "tension along [2 -1 -1 0]"], "about": "The ideal strength is the first peak of the true stress against the engineering strain, along a path that keeps the cell's periodicity and the symmetry that the load leaves. It is an upper bound for a crystal with no defects, and real ones usually fail far below it. Each functional followed its own path in VASP 6.6.1 (a patched build). On the cases calculated so far, the main method missed its check against published measurements, most of them taken from abstracts or at second hand: the limit in tension should be at least the strength of the best whiskers, nanowires and sheets, and was 2.4 times that at the median of 31 axes. But it was over 10% below in 5, mostly fcc metals along [1 1 0], whose measurements are themselves doubtful. Over all, the order was right in 84% of the pairs whose measurements differ by over 30%."}, {"for": ["shear on (0 0 0 1) along [1 -1 0 0]", "shear on (0 0 0 1) along [2 -1 -1 0]", "shear on (1 0 -1 0) along [-1 2 -1 0]"], "about": "The ideal strength is the first peak of the true stress against the engineering strain, along a path that keeps the cell's periodicity and the symmetry that the load leaves. It is an upper bound for a crystal with no defects, and real ones usually fail far below it. Each functional followed its own path in VASP 6.6.1 (a patched build). On the cases calculated so far, the main method missed its check against published measurements, most of them taken from abstracts or at second hand: a crystal's lowest limit in shear differed from the stress at an indenter's first pop-in by 38% (1.9 GPa) at the median of 22 crystals, and was the higher in 12, and the order was right in 83% of the pairs whose measurements differ by over 30%."}], "members": [{"member": "tension along [0 0 0 1]", "note": "In r²SCAN the path becomes unstable at about 16.2% strain and 9.89 GPa, which is 51% of its highest stress, by a soft phonon at Γ. Beyond that the crystal would leave this path. It may fail there, or turn into a less symmetric form that carries more, which wasn't followed. In r²SCAN the structure changes abruptly, or the stress dips, just past 11.2% strain and 9.18 GPa, so its highest stress may be another form's.", "r2SCAN": 19.6, "PBEsol": 20.5, "RPBE": 17.7}, {"member": "tension along [1 0 -1 0]", "note": "In r²SCAN the path becomes unstable at about 4.8% strain and 4.85 GPa, which is 45% of its highest stress, by a soft phonon at q = (0.625, -0.25, 0.5). Beyond that the crystal would leave this path. It may fail there, or turn into a less symmetric form that carries more, which wasn't followed.", "r2SCAN": 10.8, "PBEsol": 10.4, "RPBE": 9.74}, {"member": "tension along [2 -1 -1 0]", "r2SCAN": 4.03, "PBEsol": 2.62, "RPBE": 3.18}, {"member": "shear on (0 0 0 1) along [1 -1 0 0]", "r2SCAN": 3.84, "PBEsol": 2.55, "RPBE": 3.23}, {"member": "shear on (0 0 0 1) along [2 -1 -1 0]", "r2SCAN": 3.69, "PBEsol": 2.37, "RPBE": 3.13}, {"member": "shear on (1 0 -1 0) along [-1 2 -1 0]", "r2SCAN": 3.04, "PBEsol": 1.92, "RPBE": 2.38}], "agreement": {"margin": 0.2, "all methods": {"on_each_member's_sign": {"agree": 6, "disagree": 0}, "on_each_pair's_order": {"agree": 12, "disagree": 0, "too_close_to_tell": 3}}, "PBEsol against r2SCAN": {"on_each_member's_sign": {"agree": 6, "disagree": 0}, "on_each_pair's_order": {"agree": 13, "disagree": 0, "too_close_to_tell": 2}, "mean_difference": -0.773, "mean_absolute_difference_as_percent_of_the_mean_size": 14.3, "mean_absolute_difference_in_changes_between_members_as_percent_of_their_mean_size": 13.9}, "RPBE against r2SCAN": {"on_each_member's_sign": {"agree": 6, "disagree": 0}, "on_each_pair's_order": {"agree": 12, "disagree": 0, "too_close_to_tell": 3}, "mean_difference": -0.94, "mean_absolute_difference_as_percent_of_the_mean_size": 12.5, "mean_absolute_difference_in_changes_between_members_as_percent_of_their_mean_size": 7.9}}}, {"quantity": "the strain at the peak, in per cent", "methods_and_checks": [{"for": ["tension along [0 0 0 1]", "tension along [1 0 -1 0]", "tension along [2 -1 -1 0]"], "about": "The ideal strength is the first peak of the true stress against the engineering strain, along a path that keeps the cell's periodicity and the symmetry that the load leaves. It is an upper bound for a crystal with no defects, and real ones usually fail far below it. Each functional followed its own path in VASP 6.6.1 (a patched build). On the cases calculated so far, the main method missed its check against published measurements, most of them taken from abstracts or at second hand: the limit in tension should be at least the strength of the best whiskers, nanowires and sheets, and was 2.4 times that at the median of 31 axes. But it was over 10% below in 5, mostly fcc metals along [1 1 0], whose measurements are themselves doubtful. Over all, the order was right in 84% of the pairs whose measurements differ by over 30%."}, {"for": ["shear on (0 0 0 1) along [1 -1 0 0]", "shear on (0 0 0 1) along [2 -1 -1 0]", "shear on (1 0 -1 0) along [-1 2 -1 0]"], "about": "The ideal strength is the first peak of the true stress against the engineering strain, along a path that keeps the cell's periodicity and the symmetry that the load leaves. It is an upper bound for a crystal with no defects, and real ones usually fail far below it. Each functional followed its own path in VASP 6.6.1 (a patched build). On the cases calculated so far, the main method missed its check against published measurements, most of them taken from abstracts or at second hand: a crystal's lowest limit in shear differed from the stress at an indenter's first pop-in by 38% (1.9 GPa) at the median of 22 crystals, and was the higher in 12, and the order was right in 83% of the pairs whose measurements differ by over 30%."}], "members": [{"member": "tension along [0 0 0 1]", "note": "In r²SCAN the path becomes unstable at about 16.2% strain and 9.89 GPa, which is 51% of its highest stress, by a soft phonon at Γ. Beyond that the crystal would leave this path. It may fail there, or turn into a less symmetric form that carries more, which wasn't followed. In r²SCAN the structure changes abruptly, or the stress dips, just past 11.2% strain and 9.18 GPa, so its highest stress may be another form's.", "r2SCAN": 42.5, "PBEsol": 42.5, "RPBE": 42.5}, {"member": "tension along [1 0 -1 0]", "note": "In r²SCAN the path becomes unstable at about 4.8% strain and 4.85 GPa, which is 45% of its highest stress, by a soft phonon at q = (0.625, -0.25, 0.5). Beyond that the crystal would leave this path. It may fail there, or turn into a less symmetric form that carries more, which wasn't followed.", "r2SCAN": 21.1, "PBEsol": 21.3, "RPBE": 21.5}, {"member": "tension along [2 -1 -1 0]", "r2SCAN": 5.3, "PBEsol": 3.8, "RPBE": 5.0}, {"member": "shear on (0 0 0 1) along [1 -1 0 0]", "r2SCAN": 17.5, "PBEsol": 16.1, "RPBE": 15.8}, {"member": "shear on (0 0 0 1) along [2 -1 -1 0]", "r2SCAN": 17.5, "PBEsol": 15.2, "RPBE": 16.1}, {"member": "shear on (1 0 -1 0) along [-1 2 -1 0]", "r2SCAN": 8.8, "PBEsol": 7.0, "RPBE": 7.8}], "agreement": {"margin": 2.0, "all methods": {"on_each_member's_sign": {"agree": 6, "disagree": 0}, "on_each_pair's_order": {"agree": 14, "disagree": 0, "too_close_to_tell": 1}}, "PBEsol against r2SCAN": {"on_each_member's_sign": {"agree": 6, "disagree": 0}, "on_each_pair's_order": {"agree": 14, "disagree": 0, "too_close_to_tell": 1}, "mean_difference": -1.13, "mean_absolute_difference_as_percent_of_the_mean_size": 6.4, "mean_absolute_difference_in_changes_between_members_as_percent_of_their_mean_size": 8.1}, "RPBE against r2SCAN": {"on_each_member's_sign": {"agree": 6, "disagree": 0}, "on_each_pair's_order": {"agree": 14, "disagree": 0, "too_close_to_tell": 1}, "mean_difference": -0.667, "mean_absolute_difference_as_percent_of_the_mean_size": 4.3, "mean_absolute_difference_in_changes_between_members_as_percent_of_their_mean_size": 6.9}}}]}